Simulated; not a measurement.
{"formula": "PdB2S4O16", "space_group": "P-1", "property": "phonon spectrum", "method": {"name": "harmonic phonons by finite displacements in r²SCAN+rVV10", "program": "The DFT code for the forces and phonopy 4.13 for the interpolation, with our own scripts for the force constants and sums", "known_error": "In our tests of r²SCAN on insulators without moments, the highest optical frequency at Γ, without any longitudinal shift, was typically 1.3% from the measured one (91 crystals) and the entropy at 298 K 1.2% (62), with nine in ten within about 6 and 4%, but one soft polar mode was 30% too low."}, "notes": ["The force constants are from frozen waves at 8 distinct wavevectors, on a superlattice that is at least 10 Å across.", "The LO–TO splitting is from Born charges and ε∞ found by perturbation theory with r²SCAN.", "The optical frequencies at Γ are without the shift of the longitudinal modes.", "The sums over the modes are given whether or not the crystal survives to each temperature, and leave out anharmonicity and thermal expansion.", "An instability between the calculated wavevectors could be missed, as could a weak one to a uniform strain.", "The Debye temperature is that of a Debye spectrum with the same mean frequency, and can lie far from the usual one, which rests on the sound waves.", "Wavevectors q are in the reciprocal axes of the conventional cell.", "The remaining notes are on the crystal's structure and ground state.", "In our tests on compounds of Rh, Ir, Pd, Pt or Au with oxygen or a halogen, the gap in r²SCAN+rVV10 was typically 30 to 50% narrower than HSE06's, which may itself be too wide."], "caution": "Some of these results are doubtful; see the notes after them.", "structure": {"cell": {"a": 5.294, "b": 7.163, "c": 7.909, "alpha": 73.63, "beta": 78.81, "gamma": 92.91}, "sites": [["Pd", "1a", 0, 0, 0], ["B", "2i", 0.1022, 0.2787, 0.4781], ["S", "2i", 0.0754, 0.4266, 0.7605], ["S", "2i", 0.2669, 1.0117, 0.3128], ["O", "2i", 0.0639, 0.0832, 0.2145], ["O", "2i", 0.1158, 0.4369, 0.3119], ["O", "2i", 0.1074, 0.7366, 0.109], ["O", "2i", 0.168, 0.8069, 0.4468], ["O", "2i", 0.2147, 0.3568, 0.6038], ["O", "2i", 0.2818, 0.1398, 0.4364], ["O", "2i", 0.2648, 0.5151, 0.8257], ["O", "2i", 0.5152, 1.0035, 0.2128]], "relaxed_in": "r²SCAN+rVV10", "starting_structure": "a guess, made by putting other elements into another crystal's structure, and relaxing or resizing it with learned potentials"}, "values": {"has_imaginary_modes": null, "highest_frequency_cm-1": 1419, "optical_frequencies_at_gamma_cm-1": [68, 79, 80, 104, 121, 127, 141, 153, 162, 168, 190, 213, 216, 226, 256, 265, 266, 312, 316, 321, 345, 380, 393, 395, 406, 431, 458, 462, 475, 514, 518, 528, 537, 554, 564, 564, 603, 607, 612, 624, 642, 649, 711, 732, 848, 851, 880, 887, 907, 922, 957, 964, 976, 984, 992, 1012, 1065, 1095, 1109, 1112, 1156, 1173, 1371, 1380, 1380, 1394], "highest_longitudinal_frequency_at_gamma_cm-1": 1417, "frequencies_at_zone_boundary_cm-1": {"q = (1/2, 0, 0)": [21, 42, 69, 71, 75, 84, 110, 121, 135, 148, 155, 168, 173, 191, 211, 216, 226, 253, 263, 265, 312, 316, 320, 348, 377, 394, 398, 406, 430, 454, 463, 474, 514, 518, 529, 537, 549, 564, 564, 599, 608, 612, 624, 641, 651, 709, 732, 847, 849, 883, 886, 910, 921, 960, 964, 976, 990, 1001, 1010, 1066, 1089, 1099, 1142, 1158, 1166, 1380, 1387, 1397, 1419], "q = (0, 1/2, 0)": [33, 50, 52, 76, 85, 107, 111, 112, 133, 146, 156, 167, 171, 178, 191, 199, 206, 237, 260, 285, 289, 321, 336, 369, 371, 384, 411, 412, 431, 436, 483, 484, 511, 524, 527, 554, 555, 558, 573, 583, 606, 613, 636, 658, 679, 688, 717, 863, 877, 890, 891, 912, 925, 962, 962, 972, 984, 1012, 1079, 1097, 1097, 1099, 1137, 1159, 1170, 1378, 1382, 1388, 1392], "q = (0, 1/2, 1/2)": [37, 43, 51, 82, 87, 92, 113, 127, 135, 140, 141, 152, 162, 176, 185, 206, 235, 250, 256, 273, 309, 316, 336, 341, 380, 395, 398, 420, 429, 446, 477, 497, 500, 521, 539, 540, 553, 559, 582, 589, 608, 610, 618, 656, 683, 690, 721, 856, 878, 890, 896, 909, 927, 960, 964, 973, 981, 1004, 1073, 1080, 1100, 1114, 1121, 1155, 1178, 1381, 1383, 1384, 1393], "q = (1/2, 1/2, 0)": [44, 45, 67, 75, 97, 101, 119, 127, 145, 153, 157, 167, 169, 184, 192, 201, 206, 236, 262, 282, 288, 320, 334, 367, 374, 386, 409, 412, 432, 433, 482, 483, 508, 522, 526, 550, 555, 559, 571, 578, 602, 612, 637, 656, 677, 679, 710, 861, 881, 889, 889, 916, 922, 950, 961, 967, 985, 1007, 1038, 1082, 1096, 1109, 1126, 1148, 1150, 1386, 1386, 1390, 1415], "q = (1/2, 1/2, 1/2)": [46, 47, 59, 86, 90, 115, 116, 132, 134, 144, 148, 157, 167, 179, 185, 211, 235, 249, 254, 273, 308, 313, 335, 337, 382, 394, 401, 420, 426, 448, 476, 494, 499, 520, 536, 540, 553, 555, 580, 583, 606, 608, 617, 656, 672, 691, 714, 855, 882, 889, 894, 914, 925, 955, 966, 969, 974, 1006, 1035, 1073, 1097, 1098, 1126, 1145, 1169, 1381, 1384, 1403, 1406], "q = (0, 0, 1/2)": [47, 47, 61, 76, 85, 92, 108, 115, 125, 127, 150, 152, 174, 183, 196, 218, 219, 255, 268, 284, 304, 311, 331, 357, 369, 385, 409, 413, 416, 447, 469, 494, 511, 515, 522, 550, 554, 569, 570, 607, 613, 613, 617, 639, 654, 716, 729, 850, 855, 882, 887, 908, 921, 957, 964, 981, 993, 1001, 1057, 1104, 1105, 1115, 1153, 1161, 1192, 1373, 1380, 1386, 1392], "q = (1/2, 0, 1/2)": [51, 57, 61, 82, 85, 98, 117, 121, 133, 133, 157, 158, 179, 181, 197, 214, 219, 256, 266, 281, 305, 310, 328, 353, 369, 387, 412, 414, 415, 442, 468, 493, 511, 514, 523, 546, 554, 565, 570, 598, 608, 612, 616, 643, 655, 711, 726, 846, 856, 884, 886, 913, 920, 958, 965, 980, 1002, 1002, 1047, 1057, 1096, 1112, 1119, 1146, 1174, 1385, 1391, 1398, 1404]}, "dispersion_cm-1": {"(ζ, 0, 0)": {"ζ = 0": [0, 0, 0, 68, 79, 81, 104, 121, 127, 141, 153, 164, 168, 191, 213, 216, 226, 256, 265, 266, 312, 315, 321, 345, 380, 393, 395, 406, 431, 458, 462, 475, 514, 518, 529, 537, 555, 564, 565, 603, 608, 612, 624, 642, 650, 711, 736, 848, 851, 882, 887, 910, 922, 958, 964, 977, 984, 992, 1017, 1065, 1100, 1109, 1145, 1166, 1173, 1377, 1380, 1394, 1418], "ζ = 1/4*": [18, 30, 47, 69, 77, 82, 104, 119, 132, 144, 155, 167, 169, 191, 213, 215, 226, 254, 264, 266, 312, 315, 321, 346, 378, 393, 396, 406, 431, 456, 463, 474, 514, 518, 529, 537, 552, 564, 565, 601, 608, 612, 624, 642, 650, 710, 734, 848, 850, 882, 887, 910, 921, 958, 964, 977, 987, 996, 1014, 1066, 1094, 1104, 1144, 1161, 1170, 1378, 1384, 1396, 1418], "ζ = 1/2": [21, 42, 69, 71, 75, 84, 110, 121, 135, 148, 155, 168, 173, 191, 211, 216, 226, 253, 263, 265, 312, 316, 320, 348, 377, 394, 398, 406, 430, 454, 463, 474, 514, 518, 529, 537, 549, 564, 564, 599, 608, 612, 624, 641, 651, 709, 732, 847, 849, 883, 886, 910, 921, 960, 964, 976, 990, 1001, 1010, 1066, 1089, 1099, 1142, 1158, 1166, 1380, 1387, 1397, 1419]}, "(0, ζ, 0)": {"ζ = 0": [0, 0, 0, 68, 79, 81, 104, 121, 128, 141, 155, 162, 168, 190, 213, 216, 226, 256, 265, 266, 312, 316, 321, 345, 380, 393, 395, 406, 433, 458, 462, 475, 516, 518, 537, 539, 557, 564, 582, 603, 607, 612, 638, 642, 653, 711, 732, 850, 851, 887, 893, 922, 940, 957, 964, 984, 992, 1012, 1065, 1087, 1109, 1111, 1131, 1159, 1173, 1376, 1380, 1388, 1394], "ζ = 1/4*": [14, 33, 60, 69, 88, 93, 107, 115, 125, 148, 153, 163, 170, 180, 194, 201, 233, 246, 257, 278, 301, 317, 331, 359, 375, 388, 403, 412, 429, 445, 474, 479, 511, 521, 536, 546, 554, 566, 577, 592, 604, 613, 638, 647, 666, 706, 723, 854, 866, 888, 889, 922, 937, 948, 967, 983, 985, 1012, 1072, 1088, 1105, 1107, 1135, 1158, 1172, 1377, 1381, 1388, 1393], "ζ = 1/2": [33, 50, 52, 76, 85, 107, 111, 112, 133, 146, 156, 167, 171, 178, 191, 199, 206, 237, 260, 285, 289, 321, 336, 369, 371, 384, 411, 412, 431, 436, 483, 484, 511, 524, 527, 554, 555, 558, 573, 583, 606, 613, 636, 658, 679, 688, 717, 863, 877, 890, 891, 912, 925, 962, 962, 972, 984, 1012, 1079, 1097, 1097, 1099, 1137, 1159, 1170, 1378, 1382, 1388, 1392]}, "(0, 0, ζ)": {"ζ = 0": [0, 0, 0, 68, 79, 80, 104, 121, 130, 141, 154, 162, 168, 190, 213, 216, 230, 256, 266, 267, 312, 317, 321, 345, 380, 393, 395, 406, 433, 458, 462, 475, 517, 518, 528, 537, 561, 564, 574, 603, 612, 615, 624, 642, 649, 711, 733, 851, 853, 881, 887, 909, 922, 957, 964, 984, 992, 1001, 1065, 1094, 1106, 1109, 1151, 1173, 1188, 1371, 1380, 1384, 1394], "ζ = 1/4*": [28, 41, 46, 66, 73, 95, 104, 118, 127, 138, 147, 155, 173, 192, 204, 217, 222, 258, 264, 273, 309, 314, 326, 354, 372, 389, 403, 408, 424, 452, 466, 485, 514, 517, 524, 545, 556, 566, 573, 605, 611, 615, 620, 642, 651, 714, 731, 851, 854, 881, 887, 908, 922, 957, 965, 982, 992, 1001, 1061, 1100, 1107, 1110, 1152, 1166, 1190, 1372, 1380, 1385, 1393], "ζ = 1/2": [47, 47, 61, 76, 85, 92, 108, 115, 125, 127, 150, 152, 174, 183, 196, 218, 219, 255, 268, 284, 304, 311, 331, 357, 369, 385, 409, 413, 416, 447, 469, 494, 511, 515, 522, 550, 554, 569, 570, 607, 613, 613, 617, 639, 654, 716, 729, 850, 855, 882, 887, 908, 921, 957, 964, 981, 993, 1001, 1057, 1104, 1105, 1115, 1153, 1161, 1192, 1373, 1380, 1386, 1392]}}, "density_of_states": {"bin_width_cm-1": 100, "percent_of_modes": [8, 14, 8, 9, 9, 11, 8, 2, 6, 9, 5, 6, 0, 5, 1]}, "mean_frequency_cm-1": 583, "mean_frequency_by_element_cm-1": {"Pd": 188, "B": 819, "S": 681, "O": 554}, "debye_temperature_of_the_mean_frequency_K": 1118, "widest_gap_cm-1": 166, "branch_groups": [{"branches": 47, "range_cm-1": [0, 737], "kinetic_energy_percent": {"O": 75, "S": 15}}, {"branches": 4, "range_cm-1": [846, 898], "kinetic_energy_percent": {"O": 56, "B": 36}}, {"branches": 14, "range_cm-1": [906, 1205], "kinetic_energy_percent": {"O": 59, "B": 21, "S": 20}}, {"branches": 4, "range_cm-1": [1371, 1419], "kinetic_energy_percent": {"O": 57, "S": 42}}], "zero_point_energy_meV_per_atom": 108.4, "vibrational_free_energy_meV_per_atom": {"50 K": 108, "100 K": 107, "200 K": 99, "298 K": 87, "600 K": 21, "1000 K": -116}, "vibrational_entropy_J_per_K_mol_atoms": {"50 K": 1.6, "100 K": 4.3, "200 K": 9.7, "298 K": 14.7, "600 K": 27.0, "1000 K": 38.2}, "isochoric_heat_capacity_J_per_K_mol_atoms": {"50 K": 2.6, "100 K": 5.6, "200 K": 10.5, "298 K": 14.3, "600 K": 20.5, "1000 K": 23.0}, "isochoric_specific_heat_at_298_K_J_per_g_K": 0.642, "mean_on_site_force_constant_N_per_m": {"Pd": 339, "B": 474, "S": 1239, "O": 418}, "rms_displacement_along_one_axis_at_298_K_Å": null, "rms_displacement_along_one_axis_at_0_K_Å": null, "rms_displacement_by_axis_at_298_K_Å": null}, "ground_state": {"method": "r²SCAN+rVV10", "program": "dft", "energy_above_hull_meV_per_atom": 6, "magnetic_order": "none"}, "notes_on_the_results": {"notes": ["No mode is imaginary at the wavevectors that were calculated. Between them the interpolation dips to 25i cm⁻¹ in a few modes, which is probably its own error. Calculated directly at q = (1/8, 1/8, 1/4), where it gave 22i, the lowest mode is 20 cm⁻¹.", "The zone's boundary is listed only where a wave doubles the cell. The softest mode there has 49% of its kinetic energy on O, 25% on S and 22% on Pd, and moves the atoms mostly along b.", "The displacements are unsettled and may be far off, and the sums at 50 to 200 K are less sure than the rest, since they rest on the longest waves, which the interpolation makes too soft.", "A mode at Γ or on the zone's boundary is too soft, beside the calculation's noise, to be sure of its frequency or that it's real.", "The dispersion's lines are in the reciprocal axes of the conventional cell, and run from Γ up to the wave that doubles the primitive cell. A point with * is interpolated, which is least sure for the lowest branches, and can make a real mode imaginary. At ζ = 0 the longitudinal modes have their shift for that direction. Here the interpolation may well make the lowest modes too soft."]}, "run_times": {"this_property": ["r²SCAN+rVV10 single point, 361 runs: from 11 s (23 atoms, 96 k-points) to 2.7 min (184 atoms, 12 k-points) on 16 vCPUs (AMD EPYC), summing to 3.3 h.", "r²SCAN DFPT permittivity and Born charges with their ground state (23 atoms, 60 k-points, further k-points of its own for the field's response): 21 s on 16 vCPUs (AMD EPYC).", "phonopy, phonon spectrum and thermal properties from given force constants (23 atoms): 11 s on 4 vCPUs (AMD EPYC).", "phonopy, phonon density of states from given force constants (23 atoms): 6 s on 4 vCPUs (AMD EPYC).", "phonopy, phonon dispersion from given force constants (23 atoms): 2 s on 4 vCPUs (AMD EPYC).", "Together these used 53 vCPU-hours."]}}